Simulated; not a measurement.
{"formula": "Y2ZnO4", "space_group": "C2/m", "property": "phonon spectrum", "method": {"name": "harmonic phonons by finite displacements in r²SCAN", "program": "The DFT code for the forces and phonopy 4.13 for the interpolation, with our own scripts for the force constants and sums", "known_error": "In our tests of r²SCAN on insulators without moments, the highest optical frequency at Γ, without any longitudinal shift, was typically 1.3% from the measured one (91 crystals) and the entropy at 298 K 1.2% (62), with nine in ten within about 6 and 4%, but one soft polar mode was 30% too low."}, "notes": ["The force constants are from frozen waves at 14 distinct wavevectors, on a superlattice that is at least 14 Å across.", "The LO–TO splitting is from Born charges and ε∞ found by perturbation theory with r²SCAN.", "The optical frequencies at Γ are without the shift of the longitudinal modes.", "The sums over the modes are given whether or not the crystal survives to each temperature, and leave out anharmonicity and thermal expansion.", "An instability between the calculated wavevectors could be missed, as could a weak one to a uniform strain.", "The Debye temperature is that of a Debye spectrum with the same mean frequency, and can lie far from the usual one, which rests on the sound waves.", "The dispersion's lines are in the reciprocal axes of the conventional cell, and run from Γ up to the wave that doubles the primitive cell. A point with * is interpolated, which is least sure for the lowest branches, and can make a real mode imaginary. At ζ = 0 the longitudinal modes have their shift for that direction.", "Wavevectors q are in the reciprocal axes of the conventional cell.", "The remaining notes are on the crystal's structure and ground state.", "The gap in r²SCAN is typically 20 to 30% too narrow, by our tests."], "values": {"has_imaginary_modes": false, "highest_frequency_cm-1": 753, "optical_frequencies_at_gamma_cm-1": [54, 73, 89, 112, 116, 118, 144, 145, 163, 163, 215, 217, 230, 248, 260, 262, 263, 271, 285, 285, 303, 317, 327, 340, 356, 367, 384, 391, 432, 435, 448, 462, 511, 532, 604, 635, 640, 684, 699], "highest_longitudinal_frequency_at_gamma_cm-1": 753, "frequencies_at_zone_boundary_cm-1": {"q = (0, 0, 1/2)": [43, 49, 58, 73, 81, 95, 96, 99, 135, 141, 154, 161, 178, 178, 213, 233, 242, 253, 263, 265, 280, 290, 290, 297, 324, 341, 353, 369, 383, 403, 424, 434, 435, 448, 461, 533, 592, 603, 633, 641, 698, 721], "q = (1, 0, 1/2)": [57, 61, 66, 87, 87, 109, 115, 130, 132, 143, 147, 168, 171, 186, 207, 227, 234, 239, 242, 280, 289, 290, 299, 315, 327, 334, 363, 364, 373, 380, 416, 418, 438, 449, 490, 530, 554, 599, 644, 649, 692, 735], "q = (1, 0, 0)": [59, 61, 78, 87, 96, 106, 112, 119, 120, 136, 161, 163, 181, 186, 209, 226, 229, 256, 264, 267, 268, 286, 295, 301, 307, 330, 362, 374, 379, 401, 416, 437, 449, 450, 508, 510, 573, 588, 644, 656, 674, 725], "q = (1/2, 1/2, 0)": [68, 74, 78, 82, 141, 143, 153, 163, 164, 166, 181, 188, 193, 223, 227, 230, 247, 251, 275, 289, 293, 309, 326, 333, 337, 344, 351, 352, 366, 367, 381, 437, 439, 476, 482, 506, 548, 561, 615, 636, 670, 686], "q = (1/2, 1/2, 1/2)": [69, 72, 75, 95, 126, 143, 147, 150, 164, 172, 181, 183, 217, 217, 235, 239, 250, 251, 282, 284, 288, 304, 320, 326, 327, 343, 345, 362, 368, 374, 389, 432, 437, 477, 492, 499, 546, 562, 618, 632, 670, 688]}, "dispersion_cm-1": {"(ζ, 0, 0)": {"ζ = 0": [0, 0, 0, 54, 73, 89, 112, 116, 121, 144, 145, 163, 163, 215, 218, 230, 248, 262, 263, 271, 274, 285, 299, 303, 317, 327, 356, 367, 384, 388, 432, 435, 448, 462, 499, 512, 569, 604, 640, 644, 696, 699], "ζ = 1/2": [43, 55, 59, 76, 79, 92, 105, 115, 134, 140, 147, 154, 171, 194, 222, 228, 250, 258, 263, 265, 269, 285, 293, 305, 311, 338, 360, 365, 379, 399, 422, 436, 449, 455, 505, 510, 571, 596, 638, 656, 678, 717], "ζ = 1": [59, 61, 78, 87, 96, 106, 112, 119, 120, 136, 161, 163, 181, 186, 209, 226, 229, 256, 264, 267, 268, 286, 295, 301, 307, 330, 362, 374, 379, 401, 416, 437, 449, 450, 508, 510, 573, 588, 644, 656, 674, 725]}, "(0, ζ, 0)": {"ζ = 0": [0, 0, 0, 54, 89, 91, 112, 116, 118, 145, 148, 163, 163, 215, 217, 248, 250, 260, 263, 271, 285, 285, 303, 317, 327, 338, 340, 356, 367, 391, 428, 432, 435, 462, 511, 532, 570, 604, 635, 640, 684, 699], "ζ = 1/2": [66, 71, 77, 90, 135, 149, 156, 157, 164, 167, 177, 184, 211, 215, 225, 228, 250, 250, 279, 285, 310, 311, 320, 326, 330, 330, 351, 354, 364, 379, 382, 437, 442, 475, 480, 509, 546, 561, 616, 636, 670, 686], "ζ = 1": [59, 61, 78, 87, 96, 106, 112, 119, 120, 136, 161, 163, 181, 186, 209, 226, 229, 256, 264, 267, 268, 286, 295, 301, 307, 330, 362, 374, 379, 401, 416, 437, 449, 450, 508, 510, 573, 588, 644, 656, 674, 725]}, "(0, 0, ζ)": {"ζ = 0": [0, 0, 0, 54, 73, 89, 112, 116, 119, 144, 145, 163, 164, 215, 230, 232, 248, 261, 262, 263, 271, 285, 295, 303, 327, 328, 356, 367, 384, 386, 432, 434, 435, 448, 462, 532, 590, 604, 636, 640, 699, 721], "ζ = 1/4*": [26, 35, 53, 62, 73, 93, 106, 106, 117, 137, 156, 165, 176, 197, 218, 231, 249, 253, 262, 264, 277, 286, 297, 299, 325, 335, 353, 368, 383, 394, 429, 434, 435, 448, 462, 532, 591, 604, 634, 641, 698, 721], "ζ = 1/2": [43, 49, 58, 73, 81, 95, 96, 99, 135, 141, 154, 161, 178, 178, 213, 233, 242, 253, 263, 265, 280, 290, 290, 297, 324, 341, 353, 369, 383, 403, 424, 434, 435, 448, 461, 533, 592, 603, 633, 641, 698, 721]}}, "density_of_states": {"bin_width_cm-1": 40, "percent_of_modes": [0, 7, 6, 9, 8, 7, 10, 9, 10, 6, 5, 4, 3, 3, 3, 4, 3, 3, 0]}, "mean_frequency_cm-1": 314, "mean_frequency_by_element_cm-1": {"Y": 198, "Zn": 169, "O": 409}, "debye_temperature_of_the_mean_frequency_K": 603, "widest_gap_cm-1": 10, "branch_groups": [{"branches": 38, "range_cm-1": [0, 605], "kinetic_energy_percent": {"O": 54, "Y": 31, "Zn": 15}}, {"branches": 4, "range_cm-1": [615, 753], "kinetic_energy_percent": {"O": 90}}], "zero_point_energy_meV_per_atom": 58.4, "vibrational_free_energy_meV_per_atom": {"50 K": 58, "100 K": 56, "200 K": 46, "298 K": 27, "600 K": -68, "1000 K": -250}, "vibrational_entropy_J_per_K_mol_atoms": {"50 K": 1.6, "100 K": 5.7, "200 K": 14.6, "298 K": 21.9, "600 K": 37.4, "1000 K": 49.7}, "isochoric_heat_capacity_J_per_K_mol_atoms": {"50 K": 3.4, "100 K": 9.0, "200 K": 16.5, "298 K": 20.1, "600 K": 23.5, "1000 K": 24.4}, "isochoric_specific_heat_at_298_K_J_per_g_K": 0.459, "mean_on_site_force_constant_N_per_m": {"Y": 251, "Zn": 203, "O": 179}, "rms_displacement_along_one_axis_at_298_K_Å": {"Y": 0.067, "Zn": 0.115, "O": 0.08}, "rms_displacement_along_one_axis_at_0_K_Å": {"Y": 0.035, "Zn": 0.05, "O": 0.056}, "rms_displacement_by_axis_at_298_K_Å": {"Y": {"a": 0.069, "b": 0.064, "c": 0.067}, "Zn": {"a": 0.08, "b": 0.144, "c": 0.08}, "O": {"a": 0.074, "b": 0.085, "c": 0.076}}}, "structure": {"cell": {"a": 13.357, "b": 3.541, "c": 9.724, "beta": 121.08}, "sites": [["Y", "4i", 0.1132, 0, 0.4517], ["Y", "4i", 0.3433, 0, 0.1874], ["Zn", "4i", 0.349, 0, 0.7898], ["O", "4i", 0.0809, 0, 0.6544], ["O", "4i", 0.2548, 0, 0.3677], ["O", "4i", 0.298, 0, 0.9326], ["O", "4i", 0.4546, 0, 0.7211]], "relaxed_in": "r²SCAN", "starting_structure": "a guess, made by putting other elements into another crystal's structure, and relaxing or resizing it with learned potentials"}, "ground_state": {"method": "r²SCAN", "program": "dft", "energy_above_hull_meV_per_atom": 63, "magnetic_order": "none"}, "notes_on_the_results": {"notes": ["The zone's boundary is listed only where a wave doubles the cell. The softest mode there has 70% of its kinetic energy on Zn and 23% on Y, and moves the atoms mostly along b. Zn moves furthest."]}, "run_times": {"this_property": ["r²SCAN single point, 31 runs (14 atoms, 96 k-points): 36 to 69 s each on 4 vCPUs (Intel Xeon), summing to 26 min.", "r²SCAN single point, 221 runs: from 8 s (28 atoms, 48 k-points) to 61 s (56 atoms, 24 k-points) on 16 vCPUs, summing to 69 min.", "r²SCAN DFPT permittivity and Born charges with their ground state (14 atoms, 54 k-points, further k-points of its own for the field's response): 14 s on 16 vCPUs (AMD EPYC).", "phonopy, phonon spectrum and thermal properties from given force constants (14 atoms): 6 s on 4 vCPUs (AMD EPYC).", "phonopy, phonon density of states from given force constants (14 atoms): 3 s on 4 vCPUs (AMD EPYC).", "phonopy, phonon dispersion from given force constants (14 atoms): 2 s on 4 vCPUs (AMD EPYC).", "Together these used 20 vCPU-hours."]}}